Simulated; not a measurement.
{"film": "amorphous In₂O₃ (in cells of 150 atoms)", "atoms_in_a_cell": {"In": 60, "O": 90}, "method": "Plane-wave PAW calculations in our DFT code, on periodic amorphous cells of 52 to 72 metal atoms, which a learned potential quenched and r²SCAN relaxed. The other methods are single points there, and the nuclei are at rest. DD-PBE0 has 1/ε∞ of exact exchange, and HISS is a double range-separated hybrid. DD-RSH-CAM has Thomas and Fermi's range here, counting any filled outer d shells, which isn't fitted to ε(q) as the published method's is. In the gaps that share is 0.238 and that range 1.28 Å⁻¹, while for ε∞ DD-PBE0's share is 1.11 over r²SCAN's ε∞ of the cell. The structures are from the one k-point (¼, ¼, ¼), and the levels and masses from a 2×2×2 mesh that includes Γ. Permittivities are by perturbation theory, with the field on a shifted 2×2×2 mesh in r²SCAN, and at that one k-point in DD-PBE0, which lowered a hybrid's ε∞ by 1% in a cell of InGaZnO₄. The middle of the smooth cutoff is at 540 eV, or 510 in the hybrids and 570 in TASK, and the ageing's trials were at 330.", "film's_making": "The film is modelled by 6 cubic and periodic cells of 150 atoms, with no surface and no hydrogen of their own. They're fully oxidised (In at +3), so no cation dopes them, and they have no carriers. A learned potential cooled each from a melt, at 30 K/ps from 1,900 to 700 K, at no pressure. 6 more of this film's cells were dropped for beginning to crystallise. r²SCAN relaxed the cells to zero pressure, though a cube keeps a shear stress, mostly of 1 to 2 GPa, and aged them: it put a vacancy (neutral, and +2) or a proton at each O, or a hydride beside each metal atom, relaxed, undid that and relaxed again, and kept forms that were over 0.04 eV lower with no O–O or metal–metal bond. A wider search can still find lower ones. A sputtered or ALD film isn't made so, and its structure may differ.", "definitions": "The gap is from the highest filled level to the lowest empty one. The former is a localised tail state, so it isn't a Tauc gap. An edge's zero is the electrostatic potential within 0.5 Å of the O nuclei, less the free atom's, as a mean. It depends on the PAW datasets, so only changes between films in one method mean anything. Those aren't band offsets, since the zero moves with O's neighbours, as a core level does. The mass is the mean of three at the conduction band's minimum, with no carriers. The ions' part is harmonic and at fixed strain, and one soft mode can raise it greatly, so a film's is its cells' median. A metal atom is bonded to each O within 2.65 Å for In. The number of atoms that a state is spread over is the inverse of the sum of their shares' squares. Bragg strength is the mean of the three largest |⟨exp(ik·r)⟩|², and crystal-like atoms are counted by Steinhardt's q₆, each for the more ordered of the cations and the anions. A cell that passed 0.35 or 25% was dropped.", "known_errors": "The following tests are of the same methods in amorphous In–Ga–Zn oxides, and not in this film. In one cell of InGaZnO₄, Γ alone gave gaps within 0.05 eV (1.1%) of this mesh's in r²SCAN, TASK, HSE06, PBE0, DD-RSH-CAM and G₀W₀, and finer meshes raised r²SCAN's ε∞ by 0.4%. G₀W₀'s gap there, at Γ, was 21% wider from HSE06 than from r²SCAN. Before any ageing, eight cells of InGaZnO₄ that were three times as large had mean gaps at Γ 11 ± 4% narrower in r²SCAN and 7 ± 2% in HSE06 than eight of 168 atoms (with standard errors). So the gap isn't converged in size, probably since a larger cell holds a deeper tail state. In r²SCAN those cells were 1.3 ± 0.8% denser, and their mean bonds 0.1 to 0.2% longer. For ten cells drawn at random across the films, r²SCAN in VASP (at 600 eV, with its own PAW datasets) gave gaps at Γ 1.2 to 2.7% narrower than our DFT code's, and pressures of 0.8 to 1.1 GPa, which our DFT code's stiffnesses turn into 0.8 to 1.2% more volume. With harder datasets, at 750 eV and Γ alone, one of them had −0.6 GPa.", "lab_check": "Measured amorphous oxides with Sn, Si or Mg were compared with the nearest of our films, or with a mean of two. Films with W, Al, Hf or any other added cation weren't checked, nor were any masses, edges or permittivities. Four densities, of In–Si and In–Sn oxides, were 7.2% off in r²SCAN (root mean square), and their changes by 60% of the measured ones, which misses our bars of 5 and 50%. In–Si's three were 5 to 9% too high and In–Sn's 4% too low, but they were measured in different ways. With no bar set, ours were 16 and 21% denser than an ALD Sn–Zn oxide and SnO₂ from solution. The peaks of nine In–O, Sn–O and Zn–O bond lengths were 0.8% off (root mean square), within our bar of 2%. Against six measured gaps of oxides with Sn or Mg, HSE06's were 17 to 45% too narrow (31% on average), which misses our bar of 15%, r²SCAN's 63% and TASK's 36%, while DD-RSH-CAM's were on average 18% too wide. HISS's and DD-PBE0's were 12 and 15% off, either way (root mean squares). No method gave the changes from film to film better than guessing none, though the papers' ways of reading a gap differ by about as much as their films do. A measured gap is an extrapolated onset, which leaves out the tail states that set these.", "cell": 6, "structure_in_r²SCAN": {"cube's_side_Å": 12.5495, "positions_Å": ["In 8.272 2.769 8.621", "In 2.348 5.675 12.116", "In 2.661 4.287 5.452", "In 1.272 10.476 7.120", "In 7.050 8.139 6.609", "In 7.789 5.931 9.378", "In 10.844 1.608 7.121", "In 5.948 10.212 2.770", "In 8.062 1.030 5.286", "In 8.345 12.002 10.809", "In 4.866 11.399 6.258", "In 12.508 1.878 9.867", "In 9.293 9.221 1.101", "In 2.679 3.673 2.211", "In 4.416 7.047 3.808", "In 5.676 0.544 9.319", "In 11.428 12.119 0.153", "In 12.464 8.288 0.531", "In 12.337 10.284 2.880", "In 0.277 6.877 6.307", "In 7.924 11.252 7.157", "In 3.164 7.948 6.681", "In 5.010 3.759 9.713", "In 10.947 0.783 3.108", "In 6.021 3.605 3.438", "In 4.709 6.897 9.785", "In 2.281 11.634 10.626", "In 7.023 2.796 12.287", "In 1.459 6.734 2.922", "In 1.882 12.480 1.321", "In 5.575 5.787 0.594", "In 2.765 10.043 3.970", "In 1.777 8.513 9.771", "In 11.366 11.509 5.661", "In 2.641 1.111 7.949", "In 9.007 6.065 0.349", "In 12.035 3.801 4.662", "In 3.062 2.162 11.696", "In 11.355 11.035 9.279", "In 8.674 10.066 4.198", "In 5.609 5.397 6.784", "In 8.718 4.628 5.934", "In 11.176 4.627 8.407", "In 4.963 10.043 9.329", "In 10.387 8.430 7.346", "In 7.993 0.386 1.887", "In 5.264 2.215 6.557", "In 12.251 3.308 0.934", "In 1.554 0.897 4.916", "In 8.435 8.970 9.882", "In 6.466 8.777 12.234", "In 4.627 0.693 3.616", "In 10.954 7.215 10.502", "In 10.808 6.885 3.775", "In 3.373 9.039 0.661", "In 10.114 3.391 11.174", "In 2.158 4.633 8.672", "In 9.158 3.605 2.524", "In 7.664 6.950 3.315", "In 5.477 12.183 0.017", "O 10.159 4.100 0.598", "O 6.247 6.776 8.169", "O 7.465 6.321 5.543", "O 0.990 10.532 9.309", "O 3.738 8.454 8.704", "O 0.396 3.853 9.317", "O 11.879 0.424 8.538", "O 0.762 10.710 4.737", "O 7.380 2.533 1.790", "O 4.880 7.195 5.831", "O 4.448 2.022 8.566", "O 6.003 11.473 10.599", "O 3.072 9.719 11.161", "O 11.623 10.298 7.274", "O 4.789 4.037 5.423", "O 7.878 3.974 4.144", "O 1.761 2.204 0.887", "O 11.737 3.432 6.684", "O 2.056 5.860 6.748", "O 8.976 4.805 8.051", "O 8.113 3.549 10.638", "O 2.975 3.939 10.664", "O 5.878 12.433 2.110", "O 10.777 5.205 10.444", "O 2.419 7.956 4.486", "O 8.645 10.870 9.033", "O 1.034 4.896 1.210", "O 5.853 5.836 2.812", "O 6.248 8.598 10.179", "O 9.982 0.583 1.197", "O 6.072 9.974 7.387", "O 5.251 2.215 11.243", "O 10.521 7.541 0.166", "O 7.696 0.986 9.473", "O 12.345 8.057 2.652", "O 8.286 9.938 11.840", "O 9.025 1.385 3.531", "O 10.442 11.941 10.910", "O 8.673 7.013 10.904", "O 4.266 8.760 2.643", "O 2.542 6.536 10.232", "O 9.290 5.812 2.493", "O 10.605 9.019 9.513", "O 3.474 0.143 12.332", "O 10.417 2.635 9.138", "O 6.803 8.742 4.129", "O 11.576 6.644 8.021", "O 1.280 8.381 7.530", "O 7.330 4.803 0.475", "O 8.034 10.700 2.188", "O 4.368 2.616 2.737", "O 1.933 7.434 0.891", "O 3.820 4.682 0.670", "O 9.435 8.390 3.142", "O 3.806 11.813 8.885", "O 2.358 3.057 7.144", "O 6.175 1.745 4.691", "O 3.782 0.798 5.845", "O 11.303 8.009 5.500", "O 0.241 5.795 4.348", "O 3.009 5.382 3.543", "O 1.502 2.990 4.211", "O 11.299 10.069 0.971", "O 5.278 10.182 0.664", "O 9.642 12.486 6.509", "O 4.637 11.108 4.177", "O 4.149 5.184 8.384", "O 8.587 7.718 8.183", "O 8.794 9.472 6.236", "O 11.747 2.171 11.796", "O 3.182 10.085 6.219", "O 11.916 0.970 5.058", "O 1.951 10.268 1.934", "O 1.969 1.173 10.018", "O 10.549 11.118 3.815", "O 4.711 7.473 12.298", "O 1.357 12.540 6.789", "O 5.955 5.415 10.622", "O 8.865 2.509 6.559", "O 0.273 7.929 11.098", "O 7.587 7.699 1.095", "O 6.236 0.234 7.218", "O 10.386 5.108 4.888", "O 7.413 11.582 5.051", "O 6.431 3.605 7.818", "O 11.319 2.953 2.826", "O 2.605 0.227 3.263", "O 7.394 0.569 12.358", "O 12.499 12.359 2.152", "O 0.838 11.957 12.092"], "greatest_shear_stress_from_being_held_cubic_GPa": 2.3}, "network_in_r²SCAN": {"percent_of_atoms_by_their_number_of_bonds": {"In": {"5": 38, "6": 58, "7": 3}, "O": {"3": 26, "4": 72, "5": 2}}, "bonds'_quartiles_Å": {"In–O": [2.115, 2.177, 2.241]}, "percent_of_linked_polyhedra_that_share": {"a corner": 66, "an edge": 33, "a face": 0}, "radius_of_a_cell's_widest_void_to_the_nuclei_Å": 2.3, "Bragg_strength": 0.28, "percent_of_crystal-like_atoms": 17, "mean_Bader_charges_e": {"In": 1.93, "O": -1.29}}, "edge_states_in_HSE06": {"highest_filled": {"atoms_that_it_is_spread_over": 15, "percent_on": {"In": 7, "O": 93}}, "lowest_empty": {"atoms_that_it_is_spread_over": 140, "percent_on": {"In": 47, "O": 53}}}, "warnings_on_these_values": ["permittivities: soft_polar_mode", "DD-PBE0's ε∞: coarse_field_mesh"], "values": {"gap, in eV": {"r²SCAN": 0.96, "TASK": 1.84, "HSE06": 1.88, "HISS": 2.8, "DD-PBE0": 2.46, "DD-RSH-CAM": 3.13}, "valence edge against a reference at the O atoms, in eV": {"r²SCAN": -10.43, "TASK": -10.97, "HSE06": -11.12, "HISS": -12.15, "DD-PBE0": -11.45, "DD-RSH-CAM": -12.15}, "conduction edge against a reference at the O atoms, in eV": {"r²SCAN": -9.47, "TASK": -9.13, "HSE06": -9.24, "HISS": -9.35, "DD-PBE0": -8.99, "DD-RSH-CAM": -9.02}, "electron's effective mass, in m₀": {"r²SCAN": 0.183, "TASK": 0.23, "HSE06": 0.205}, "optical permittivity ε∞": {"r²SCAN": 4.64, "DD-PBE0": 4.19}, "ions' part of the static permittivity": {"r²SCAN": 12.5}, "density, in g/cm³": {"r²SCAN": 7.0}, "mean In–O bond, in Å": {"r²SCAN": 2.192}, "mean number of bonds of In": {"r²SCAN": 5.65}, "mean number of bonds of O": {"r²SCAN": 3.77}}, "ageing_in_r²SCAN": {"trials": 593, "distinct_lower_forms_found,_summed_over_their_rounds": 1, "lower_forms_taken": 1, "each_cell's_fall_in_energy_eV": [0.73], "like_trials_afterwards_at_random_sites": 24, "falls_of_over_0.04_eV_in_those": []}, "note_on_the_runs": "A run of the ageing, or of its test, holds up to about 50 relaxations, of which only the longest gives the steps and atoms below. A figure in a warning there is one run's.", "run_times": ["anneals by molecular dynamics, and relaxations with a learned potential, and not DFT, 7 runs (150 atoms): 87 to 180 s each on one shared H100.", "r²SCAN relaxation of the atoms and the volume, in our DFT code, 2 runs (150 atoms): 32 to 34 s each on 16 vCPUs (AMD EPYC).", "rough r²SCAN relaxations that age the cell, in our DFT code, 198 runs (149 to 151 atoms): 175 to 1,289 s each on 8 vCPUs (AMD EPYC, AMD EPYC 9755, Intel Xeon).", "r²SCAN relaxations of the ageing's lower forms, in our DFT code (150 atoms): 66 s on 16 vCPUs (Intel Xeon 6975P-C).", "permittivities by perturbation theory, in r²SCAN and then DD-PBE0, in our DFT code (150 atoms): 64 s on one H100.", "single points in r²SCAN, TASK, HSE06, HISS, DD-PBE0, DD-RSH-CAM, with the search for lower states, in our DFT code (150 atoms): 218 s on one H100.", "effective masses by perturbation theory, in r²SCAN, TASK and HSE06, in our DFT code (150 atoms): 28 s on one H100.", "r²SCAN relaxations that test the cell's ageing, in our DFT code (149 atoms): 960 s on 16 vCPUs (AMD EPYC)."]}